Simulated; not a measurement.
{"material": "Cmcm Pd₃S(110) on C2/m CuNbO₃(110)", "family": "metals on semiconductors and insulators", "design": {"substrate": "CuNbO3", "film": "Pd3S", "fit": 1}, "method": "One abrupt interface between two stoichiometric slabs in vacuum, at 0 K, with the film strained to the substrate. Indices are on the axes of each space group's standard setting. Each crystal was relaxed beforehand in r²SCAN+rVV10 in VASP. The learned potential PET-MAD ranked its faces and endings, and with D3 chose the arrangement, and but for magnetic metals and some other magnets set the film's thinning and inner displacements and each slab's far face, which DFT holds as they are. r²SCAN+rVV10 in our DFT code (PAW, 480 eV, dipole correction) relaxed up to 6 Å on each side of the interface, and the same atoms of each slab alone, for up to three pairs of endings. The values are those of the pair with the highest work of separation less the cost of its two cuts, which is the potential's less what the bare slabs gain in DFT. That pair's bare film is then compared, by its shape, with a table, made once beforehand, of the substrates that this library's calculations relaxed for the same cut of its face. Here the most like of them lies clearly above the lowest in a cell that tiles this one, of those with no more paired anions. So the film is also started from that lowest slab, strained to fit, and relaxed and run in the same way as the search's. It ends 0.16 J/m² lower, so the work of separation, the film's bare levels and the dipole are that film's. Band edges are those of the unstrained bulk crystals in HSE06, plus any spin–orbit shift, lined up by the atoms' potentials in each slab's middle, and followed to the interface along any field there. The spin–orbit shifts of CuNbO₃ are from r²SCAN in VASP.", "check_against_measurements": {"summary": "The barriers were compared with published measurements on 249 pairs, whatever face was measured and with a pair's two barriers related by its measured gap, and were 0.45 eV off for electrons and 0.53 for holes (root mean square), with the largest misses on wide gaps. Their differences between two substrates under one metal beat predicting none, though for electrons only narrowly without the gaps of over 5 eV, but those between two metals on one substrate didn't: they were 0.44 eV off against 0.38, though 70% of those measured at 0.2 eV or more had the right sign. The works were compared with those of 62 pairs, mostly from liquid drops on ceramics or glass and then raised by 28% (the median by which the solid metals' calculated surface energies exceed their liquids' measured surface tensions), and were 0.76 J/m² too high on average, most of all on nitrides, SiC and diamond, and their differences were worse than predicting none (1.04 against 0.54 J/m²). The dipole is unchecked. Where two metals' barriers were calculated to differ by 0.65 eV or more, the measured difference was typically a third of that, so a ranking of metals is the calculation's, and may not hold in real contacts. The 25 electron barriers that were calculated at 0.6 eV or less, with 1.5 eV or more for holes, were 0.5 eV too low on average. About a fifth of the library was added after this comparison: most of its magnets, ordered alloys and semimetals, every crystal of over 24 atoms, and those with Pr, Nd or a noble gas. Eleven electron barriers with those metals, seven of them Cr's, were then 0.77 eV off, or 0.43 without Cr on BN, which was 2.2 eV too low. Three more were stopped unfinished.", "properties": {"electron barrier": {"bar": "missed, with an error in a change of substrate of 0.63 eV, against a bar of 0.40 and 1.31 for predicting no change", "least_change_taken_as_resolved": "0.65 eV"}, "hole barrier": {"bar": "missed, with an error in a change of substrate of 0.80 eV, against a bar of 0.40 and 1.71 for predicting no change", "least_change_taken_as_resolved": "0.8 eV"}}, "failed": {"a barrier's change between two metals on one substrate": "an error of 0.44 eV, against a bar of 0.40 and 0.38 for predicting no change", "work of separation": "an error in a change of 1.04 J/m², against a bar of 0.45 and 0.54 for predicting no change"}}, "known_limit": "Against measurements of liquid metals on crystals with a gap, this method's works of separation did worse than predicting no change. They are those of ideal, clean faces, and can be many times the measured ones, above all on diamond, SiC and nitrides.", "warnings": ["Nothing tests how far the two crystals would react in time, or whether this interface could be grown. Other faces, endings or oxygen contents can give very different values."], "caution": "Some of these results are doubtful; see the notes after them.", "substrate": {"formula": "CuNbO3", "space_group": "C2/m", "lattice_lengths_A": [9.458, 8.445, 6.685], "face": "(110)", "cells_in_the_ending": 1, "outer_planes_before_relaxing": "O, O at 0.9 Å, CuNbO at 1.4 Å, NbO at 1.7 Å", "on_the_relaxed_bare_face": "each element's outermost atom lies at a depth of 0.0 Å for O, 1.5 Å for Nb and 1.7 Å for Cu", "hse06_gap_eV": 2.24, "r2scan_rvv10_gap_without_spin_orbit_coupling_eV": 1.28, "spin_orbit_coupling_included": true, "bare_ionisation_energy_eV": 7.05, "bare_electron_affinity_eV": 4.8}, "film": {"formula": "Pd3S", "space_group": "Cmcm", "lattice_lengths_A": [7.367, 5.358, 6.299], "face": "(110)", "cells_in_the_ending": 1, "outer_planes_before_relaxing": "Pd, Pd at 0.3 Å, S at 1.0 Å, Pd at 1.7 Å", "on_the_relaxed_bare_face": "each element's outermost atom lies at a depth of 0.0 Å for S and 0.4 Å for Pd", "note": "The lattice lengths are the unstrained crystal's, and the bare levels the strained film's.", "bare_work_function_eV": 5.04}, "fit": "3 cells of Pd₃S(110) on 2 of CuNbO₃(110), with [001] along [1-10], in 84.7 Å² and 232 atoms; the film is strained by +1.2% and −2.7% in the plane and +1.0% along its normal", "values": {"electron_barrier_eV": 0.9, "hole_barrier_eV": 1.34, "work_of_separation_J_per_m2": 0.89, "shortest_distance_across_A": 2.07, "interface_dipole_eV": -0.66}, "standard_errors": {}, "definitions": {"electron_barrier_eV": "The substrate's conduction edge less the Fermi level.", "hole_barrier_eV": "The Fermi level less the substrate's valence edge.", "work_of_separation_J_per_m2": "The energy to part the interface into two relaxed slabs, with the film still strained.", "shortest_distance_across_A": "The shortest distance between an atom of the substrate and one of the film.", "interface_dipole_eV": "How far joining raises the film's levels against the substrate's, from where a common vacuum level puts them."}, "search": ["the learned potential PET-MAD, with D3's dispersion, relaxed 96 placings of 6 pairs of endings, and has a work of separation of 1.08 J/m² for this one, against its own bare slabs", "CuNbO₃ ends, before relaxing and in one cell of its face, in O, O at 0.9 Å, CuNbO at 1.4 Å, NbO at 1.7 Å", "Pd₃S ends, before relaxing and in one cell of its face, in Pd, Pd at 0.3 Å, S at 1.0 Å, Pd at 1.7 Å"], "other_endings": ["with CuNbO₃ ending in O, CuO at 0.5 Å, CuNbO at 0.9 Å, NbO at 1.2 Å, the search's own cells rank 0.05 J/m² behind in the same DFT, and that pair was taken no further", "with Pd₃S ending in Pd, S at 0.6 Å, Pd at 1.3 Å, Pd₂ at 2.0 Å, the search's own cells rank 0.11 J/m² behind in the same DFT, and that pair was taken no further"], "bonding": "shortest distance across 2.07 Å (Pd–O, the film's atom first); contacts within 1.17 times their covalent radii and 0.7 Å of both atoms' shortest: Pd–O 5.9 per nm² at 2.07–2.39 Å, Pd–Cu 4.7 per nm² at 2.56–2.83 Å, Pd–Nb 3.5 per nm² at 2.66–2.91 Å", "structure": {"cell_A": [[6.34, 0.0, 0.0], [0.356, 13.364, 0.0], [0.0, 0.0, 51.2]], "symbols": "O O O Nb Cu O Nb Cu O O O O Cu Nb O Cu Nb O O O O O O Nb Cu O Nb Cu O O O O Cu Nb O Cu Nb O O O O O O Nb Cu O Nb Cu O O O O Cu Nb O Cu Nb O O O O O O Nb Cu O Nb Cu O O O O Cu Nb O Cu Nb O O O O O O Nb Cu O Nb Cu O O O O Cu Nb O Cu Nb O O O O O O Nb Cu O Nb Cu O O O O Cu Nb O Cu Nb O O O O O O Nb Cu O Nb Cu O O O O Cu Nb O Cu Nb O O O O O O Nb Cu O Nb Cu O O O O Cu Nb O Cu Nb O O O S Pd Pd Pd Pd S Pd Pd S Pd Pd Pd Pd S Pd Pd S Pd Pd Pd Pd S Pd Pd S Pd Pd Pd Pd S Pd Pd S Pd Pd Pd Pd S Pd Pd S Pd Pd Pd Pd S Pd Pd S Pd Pd Pd Pd S Pd Pd S Pd Pd Pd Pd S Pd Pd S Pd Pd Pd Pd S Pd Pd", "substrate_atoms": 160, "positions_from_the_learned_potential_A": [[5.03, 2.11, 6.66], [1.87, 6.2, 7.73], [4.34, 4.66, 7.92], [2.4, 4.6, 8.38], [2.5, 1.01, 8.33], [0.82, 3.58, 8.03], [5.33, 2.84, 8.18], [5.1, 6.23, 8.64], [3.3, 2.57, 8.89], [5.75, 1.14, 9.22], [2.52, 4.74, 10.25], [5.16, 3.3, 10.5], [3.44, 6.25, 10.8], [3.25, 2.83, 10.98], [1.47, 2.17, 10.94], [5.88, 4.88, 11.06], [6.1, 1.38, 11.21], [4.01, 1.13, 11.44], [0.35, 6.37, 11.64], [3.31, 3.71, 12.61], [5.97, 2.22, 13.01], [2.77, 6.28, 13.89], [5.27, 4.78, 14.28], [3.24, 4.61, 14.35], [3.38, 1.07, 14.56], [1.5, 3.76, 14.64], [6.14, 3.01, 14.69], [5.97, 6.36, 14.97], [4.08, 2.65, 15.15], [0.25, 1.26, 15.54], [3.4, 4.83, 16.37], [5.91, 3.43, 16.76], [4.21, 6.41, 16.94], [3.86, 3.07, 17.23], [2.16, 2.32, 17.27], [0.28, 5.01, 17.36], [0.42, 1.47, 17.57], [4.72, 1.31, 17.64], [1.07, 6.48, 18.03], [4.03, 3.86, 18.91], [0.34, 2.37, 19.3], [3.48, 6.43, 20.18], [5.99, 4.93, 20.58], [3.95, 4.76, 20.65], [4.09, 1.22, 20.85], [2.22, 3.91, 20.94], [0.51, 3.16, 20.98], [0.34, 6.51, 21.27], [4.8, 2.8, 21.45], [0.97, 1.41, 21.84], [4.12, 4.98, 22.67], [0.29, 3.58, 23.06], [4.92, 6.56, 23.24], [4.58, 3.22, 23.53], [2.87, 2.47, 23.57], [1.0, 5.16, 23.66], [1.13, 1.62, 23.86], [5.44, 1.46, 23.93], [1.78, 6.64, 24.33], [4.74, 4.01, 25.21], [1.06, 2.52, 25.6], [4.16, 6.58, 26.52], [0.34, 5.08, 26.83], [4.64, 4.9, 26.94], [4.83, 1.34, 27.18], [2.92, 4.05, 27.23], [1.18, 3.35, 27.25], [1.05, 6.63, 27.52], [5.53, 2.93, 27.74], [1.72, 1.52, 28.03], [4.86, 5.06, 28.94], [1.05, 3.67, 29.34], [5.87, 13.33, 29.67], [5.32, 3.35, 29.88], [3.55, 2.64, 30.04], [1.95, 5.23, 29.79], [1.9, 1.62, 29.98], [6.26, 1.56, 30.3], [3.02, 13.36, 30.2], [5.53, 4.2, 31.43], [5.21, 8.79, 6.66], [2.05, 12.88, 7.73], [4.52, 11.34, 7.92], [2.58, 11.28, 8.38], [2.68, 7.69, 8.33], [1.0, 10.26, 8.03], [5.5, 9.52, 8.18], [5.28, 12.92, 8.64], [3.47, 9.25, 8.89], [5.93, 7.82, 9.22], [2.7, 11.42, 10.25], [5.34, 9.98, 10.5], [3.61, 12.93, 10.8], [3.43, 9.52, 10.98], [1.64, 8.86, 10.94], [6.05, 11.56, 11.06], [6.27, 8.07, 11.21], [4.19, 7.81, 11.44], [0.53, 13.05, 11.64], [3.49, 10.39, 12.61], [6.15, 8.9, 13.01], [2.94, 12.96, 13.89], [5.45, 11.46, 14.28], [3.42, 11.29, 14.35], [3.55, 7.76, 14.56], [1.68, 10.44, 14.64], [6.31, 9.69, 14.69], [6.14, 13.04, 14.97], [4.26, 9.34, 15.15], [0.43, 7.94, 15.54], [3.58, 11.51, 16.37], [6.09, 10.11, 16.76], [4.39, 13.09, 16.94], [4.04, 9.75, 17.23], [2.33, 9.01, 17.27], [0.46, 11.69, 17.36], [0.6, 8.15, 17.57], [4.9, 7.99, 17.64], [1.25, 13.17, 18.03], [4.21, 10.54, 18.91], [0.52, 9.05, 19.3], [3.66, 13.11, 20.18], [6.17, 11.61, 20.58], [4.13, 11.44, 20.65], [4.27, 7.91, 20.85], [2.39, 10.59, 20.94], [0.69, 9.84, 20.98], [0.52, 13.19, 21.27], [4.98, 9.49, 21.45], [1.15, 8.09, 21.84], [4.3, 11.66, 22.67], [0.47, 10.26, 23.06], [5.1, 13.24, 23.24], [4.76, 9.9, 23.53], [3.05, 9.16, 23.57], [1.17, 11.84, 23.66], [1.31, 8.3, 23.86], [5.62, 8.14, 23.93], [1.96, 13.32, 24.33], [4.92, 10.69, 25.21], [1.24, 9.2, 25.6], [4.39, 13.19, 26.65], [0.54, 11.72, 26.92], [4.82, 11.48, 26.99], [4.99, 8.03, 27.2], [3.09, 10.69, 27.33], [1.35, 9.96, 27.29], [1.25, 13.32, 27.48], [5.72, 9.6, 27.79], [1.88, 8.18, 28.11], [5.11, 11.75, 29.05], [1.23, 10.31, 29.47], [5.57, 6.64, 29.6], [5.54, 10.1, 30.01], [3.75, 9.37, 30.04], [2.02, 11.87, 30.06], [2.13, 8.35, 30.06], [6.38, 8.2, 30.16], [2.97, 6.7, 30.2], [5.8, 10.69, 31.68], [6.16, 5.62, 44.54], [2.91, 4.54, 43.79], [4.58, 6.72, 43.26], [1.37, 6.72, 43.23], [6.07, 4.42, 42.61], [2.87, 3.18, 41.93], [2.97, 5.37, 41.19], [6.13, 6.61, 40.87], [6.11, 4.34, 40.24], [2.89, 3.11, 39.56], [4.53, 5.3, 38.88], [1.36, 5.3, 38.88], [6.04, 3.04, 38.22], [2.95, 6.26, 37.52], [3.03, 3.99, 36.91], [5.99, 5.23, 36.57], [6.06, 2.95, 35.85], [3.16, 6.2, 35.18], [4.48, 3.76, 34.45], [1.37, 4.06, 34.75], [5.84, 6.11, 33.96], [2.94, 4.91, 33.17], [2.34, 2.57, 32.53], [0.98, 4.9, 32.15], [6.28, 10.08, 44.54], [3.03, 8.99, 43.79], [4.7, 11.17, 43.26], [1.49, 11.18, 43.23], [6.19, 8.87, 42.61], [2.99, 7.63, 41.93], [3.08, 9.82, 41.19], [6.25, 11.07, 40.87], [6.23, 8.8, 40.24], [3.01, 7.57, 39.56], [4.65, 9.76, 38.88], [1.48, 9.76, 38.88], [6.16, 7.49, 38.22], [3.08, 10.71, 37.52], [3.09, 8.45, 36.89], [6.2, 9.69, 36.54], [6.19, 7.42, 35.85], [3.17, 10.67, 35.21], [4.67, 8.5, 34.5], [1.51, 8.37, 34.63], [6.27, 10.66, 33.82], [2.96, 9.32, 33.09], [3.33, 7.04, 32.54], [0.63, 7.9, 32.22], [6.04, 1.17, 44.54], [2.79, 0.08, 43.79], [4.46, 2.26, 43.26], [1.25, 2.27, 43.23], [6.31, 13.33, 42.61], [3.11, 12.09, 41.93], [2.85, 0.92, 41.19], [6.01, 2.16, 40.87], [6.34, 13.25, 40.24], [3.13, 12.02, 39.56], [4.41, 0.85, 38.88], [1.24, 0.85, 38.88], [6.28, 11.95, 38.22], [2.83, 1.81, 37.54], [3.27, 12.89, 36.9], [5.94, 0.78, 36.54], [6.31, 11.83, 35.83], [2.86, 1.72, 35.21], [4.84, 12.92, 34.43], [1.62, 12.85, 34.67], [6.31, 1.73, 33.84], [2.77, 0.44, 33.17], [2.97, 11.56, 32.6], [0.44, 12.86, 32.17]], "relaxed_positions_A": [[5.03, 2.11, 6.66], [1.87, 6.2, 7.73], [4.34, 4.66, 7.92], [2.4, 4.6, 8.38], [2.5, 1.01, 8.33], [0.82, 3.58, 8.03], [5.33, 2.84, 8.18], [5.1, 6.23, 8.64], [3.3, 2.57, 8.89], [5.75, 1.14, 9.22], [2.52, 4.74, 10.25], [5.16, 3.3, 10.5], [3.44, 6.25, 10.8], [3.25, 2.83, 10.98], [1.47, 2.17, 10.94], [5.88, 4.88, 11.06], [6.1, 1.38, 11.21], [4.01, 1.13, 11.44], [0.35, 6.37, 11.64], [3.31, 3.71, 12.61], [5.97, 2.22, 13.01], [2.77, 6.28, 13.89], [5.27, 4.78, 14.28], [3.24, 4.61, 14.35], [3.38, 1.07, 14.56], [1.5, 3.76, 14.64], [6.14, 3.01, 14.69], [5.97, 6.36, 14.97], [4.08, 2.65, 15.15], [0.25, 1.26, 15.54], [3.4, 4.83, 16.37], [5.91, 3.43, 16.76], [4.21, 6.41, 16.94], [3.86, 3.07, 17.23], [2.16, 2.32, 17.27], [0.28, 5.01, 17.36], [0.42, 1.47, 17.57], [4.72, 1.31, 17.64], [1.07, 6.48, 18.03], [4.03, 3.86, 18.91], [0.34, 2.37, 19.3], [3.48, 6.43, 20.18], [5.99, 4.93, 20.58], [3.95, 4.76, 20.65], [4.09, 1.22, 20.85], [2.22, 3.91, 20.94], [0.51, 3.16, 20.98], [0.34, 6.51, 21.27], [4.8, 2.8, 21.45], [0.97, 1.41, 21.84], [4.12, 4.98, 22.67], [0.29, 3.58, 23.06], [4.92, 6.56, 23.24], [4.58, 3.22, 23.53], [2.87, 2.47, 23.57], [1.0, 5.16, 23.66], [1.13, 1.62, 23.86], [5.44, 1.46, 23.93], [1.78, 6.64, 24.33], [4.74, 4.01, 25.21], [1.06, 2.52, 25.6], [4.16, 6.59, 26.49], [0.34, 5.09, 26.82], [4.63, 4.91, 26.94], [4.8, 1.36, 27.18], [2.91, 4.07, 27.24], [1.17, 3.35, 27.27], [1.02, 6.65, 27.54], [5.51, 2.94, 27.73], [1.68, 1.53, 28.06], [4.85, 5.09, 28.93], [1.03, 3.7, 29.33], [5.85, 13.33, 29.7], [5.27, 3.36, 29.88], [3.5, 2.68, 30.02], [1.92, 5.26, 29.76], [1.86, 1.65, 30.04], [6.2, 1.58, 30.27], [2.98, 13.39, 30.23], [5.52, 4.21, 31.42], [5.21, 8.79, 6.66], [2.05, 12.88, 7.73], [4.52, 11.34, 7.92], [2.58, 11.28, 8.38], [2.68, 7.69, 8.33], [1.0, 10.26, 8.03], [5.5, 9.52, 8.18], [5.28, 12.92, 8.64], [3.47, 9.25, 8.89], [5.93, 7.82, 9.22], [2.7, 11.42, 10.25], [5.34, 9.98, 10.5], [3.61, 12.93, 10.8], [3.43, 9.52, 10.98], [1.64, 8.86, 10.94], [6.05, 11.56, 11.06], [6.27, 8.07, 11.21], [4.19, 7.81, 11.44], [0.53, 13.05, 11.64], [3.49, 10.39, 12.61], [6.15, 8.9, 13.01], [2.94, 12.96, 13.89], [5.45, 11.46, 14.28], [3.42, 11.29, 14.35], [3.55, 7.76, 14.56], [1.68, 10.44, 14.64], [6.31, 9.69, 14.69], [6.14, 13.04, 14.97], [4.26, 9.34, 15.15], [0.43, 7.94, 15.54], [3.58, 11.51, 16.37], [6.09, 10.11, 16.76], [4.39, 13.09, 16.94], [4.04, 9.75, 17.23], [2.33, 9.01, 17.27], [0.46, 11.69, 17.36], [0.6, 8.15, 17.57], [4.9, 7.99, 17.64], [1.25, 13.17, 18.03], [4.21, 10.54, 18.91], [0.52, 9.05, 19.3], [3.66, 13.11, 20.18], [6.17, 11.61, 20.58], [4.13, 11.44, 20.65], [4.27, 7.91, 20.85], [2.39, 10.59, 20.94], [0.69, 9.84, 20.98], [0.52, 13.19, 21.27], [4.98, 9.49, 21.45], [1.15, 8.09, 21.84], [4.3, 11.66, 22.67], [0.47, 10.26, 23.06], [5.1, 13.24, 23.24], [4.76, 9.9, 23.53], [3.05, 9.16, 23.57], [1.17, 11.84, 23.66], [1.31, 8.3, 23.86], [5.62, 8.14, 23.93], [1.96, 13.32, 24.33], [4.92, 10.69, 25.21], [1.24, 9.2, 25.6], [4.41, 13.2, 26.64], [0.53, 11.72, 26.94], [4.8, 11.48, 27.0], [4.97, 8.04, 27.19], [3.07, 10.71, 27.33], [1.33, 9.96, 27.3], [1.22, 13.33, 27.54], [5.68, 9.61, 27.78], [1.84, 8.2, 28.13], [5.07, 11.77, 29.04], [1.2, 10.34, 29.47], [5.59, 6.66, 29.55], [5.51, 10.12, 30.01], [3.71, 9.41, 30.08], [1.96, 11.92, 30.05], [2.1, 8.38, 30.12], [6.33, 8.23, 30.15], [2.92, 6.74, 30.15], [5.78, 10.74, 31.67], [6.25, 5.63, 44.54], [3.0, 4.55, 43.79], [4.67, 6.73, 43.26], [1.46, 6.73, 43.23], [6.16, 4.43, 42.61], [2.96, 3.19, 41.93], [3.05, 5.38, 41.19], [6.21, 6.62, 40.88], [6.19, 4.36, 40.24], [2.98, 3.12, 39.56], [4.61, 5.31, 38.88], [1.44, 5.31, 38.88], [6.13, 3.05, 38.22], [3.03, 6.28, 37.52], [3.09, 4.03, 36.9], [6.1, 5.24, 36.6], [6.09, 2.99, 35.84], [3.14, 6.25, 35.14], [4.51, 3.81, 34.43], [1.41, 4.06, 34.73], [5.9, 6.11, 34.0], [2.97, 4.99, 33.17], [2.17, 2.54, 32.52], [0.99, 4.91, 32.12], [6.37, 10.09, 44.54], [3.12, 9.0, 43.79], [4.79, 11.18, 43.26], [1.58, 11.19, 43.23], [6.27, 8.88, 42.61], [3.08, 7.64, 41.93], [3.17, 9.84, 41.19], [6.33, 11.08, 40.88], [6.31, 8.81, 40.24], [3.1, 7.58, 39.56], [4.73, 9.77, 38.88], [1.56, 9.77, 38.88], [6.25, 7.5, 38.22], [3.16, 10.72, 37.52], [3.16, 8.48, 36.87], [6.32, 9.7, 36.55], [6.26, 7.45, 35.84], [3.24, 10.73, 35.17], [4.71, 8.51, 34.5], [1.56, 8.43, 34.57], [6.31, 10.66, 33.84], [3.05, 9.42, 33.14], [3.28, 7.17, 32.48], [0.51, 7.89, 32.19], [6.13, 1.18, 44.54], [2.88, 0.09, 43.79], [4.55, 2.27, 43.26], [1.34, 2.28, 43.23], [6.39, 13.34, 42.61], [3.2, 12.1, 41.93], [2.93, 0.93, 41.19], [6.1, 2.17, 40.88], [6.43, 13.26, 40.24], [3.22, 12.03, 39.56], [4.49, 0.86, 38.88], [1.33, 0.86, 38.88], [6.36, 11.96, 38.22], [2.91, 1.83, 37.54], [3.33, 12.93, 36.89], [6.05, 0.8, 36.57], [6.42, 11.87, 35.81], [2.92, 1.77, 35.2], [4.88, 12.94, 34.49], [1.72, 12.91, 34.64], [6.27, 1.72, 33.86], [2.9, 0.5, 33.17], [2.99, 11.64, 32.54], [0.38, 12.86, 32.2]], "largest_force_eV_per_A": 0.051}, "notes_on_the_results": {"warnings": ["The joined cell has rearranged, moving an atom of Pd in Pd₃S by 1.6 Å, and another search could end elsewhere.", "Alone, the slab of Pd₃S has rearranged, moving an atom of Pd by 2.7 Å. Its bare levels are that slab's, and the work is measured against it.", "The joined cell is the search's own, and wasn't started again from the lower bare film, so it may not be the lowest. A lower one would have a higher work, and could have another line-up and dipole.", "The comparison with measurements had each search's own bare slabs and joined cell, so it doesn't test a work that is found this way."]}, "run_times": ["structure search with the learned potential PET-MAD and D3 (232 atoms): 687 s on 16 vCPUs (AMD EPYC).", "r²SCAN+rVV10 potentials and edges of a bulk crystal in our DFT code (20 atoms): 20 s on 16 vCPUs (Intel Xeon).", "HSE06 band edges of a bulk crystal in our DFT code (20 atoms): 8 s on 60 vCPUs (AMD EPYC).", "r²SCAN+rVV10 relaxation of a slab in our DFT code, 8 runs (72 to 232 atoms): 121 to 3,743 s each on 16 vCPUs (AMD EPYC, Intel Xeon).", "r²SCAN+rVV10 single point of a slab in our DFT code, 5 runs (160 to 232 atoms): 326 to 1,128 s each on 60 vCPUs (AMD EPYC, Intel Xeon).", "r²SCAN+rVV10 single point of a slab in our DFT code, 2 runs (72 atoms): 100 to 218 s each on 16 vCPUs (AMD EPYC, Intel Xeon).", "r²SCAN+rVV10 relaxation of the film that starts from the table's slab in our DFT code (72 atoms): 244 s on 16 vCPUs (Intel Xeon).", "r²SCAN+rVV10 single point of the film that starts from the table's slab in our DFT code (72 atoms): 344 s on 16 vCPUs (Intel Xeon).", "HSE06 band edges of CuNbO₃, at listed points and over the zone, in our DFT code (20 atoms): 24 s on 16 vCPUs (AMD EPYC)."]}